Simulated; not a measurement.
{"property": "how strain changes a point defect's energies", "host": "β-Si3N4", "formula": "Si3N4", "defect": "C on a site of N", "symbol": "C_N", "method": "Plane-wave PAW DFT, in a supercell of 168 sites with one k-point away from Γ, Gaussian smearing of 0.01 eV and no symmetry, at 0 K and without vibrations, dispersion or spin–orbit coupling. Each charge starts from its own lowest site, structure and spin, which a search of many sites, rebonded shapes and random moves had found in r²SCAN and HSE06, without strain and with an older build. HSE06 relaxed the atoms to 0.005 eV/Å without strain, and to 0.01 at each strain of the series. DD-r²SCAN and r²SCAN each moved the atoms again, without strain. Each method has its own lattice and elastic constants, and its cutoff's middle is 510 eV in HSE06, 570 eV in DD-r²SCAN and 570 eV in r²SCAN. DD-r²SCAN is a dielectric-dependent global hybrid on r²SCAN, whose 24.8% of exact exchange is the inverse of r²SCAN's optical permittivity. Each relaxed cell was searched for lower electronic states, with an open shell's net spin held. A strained one starts from the unstrained structure and magnetic order, so another form may come lower under strain. Dipoles come from the stress less the perfect supercell's, averaged over the defect's own symmetry. Charged formation energies have Kumagai and Oba's correction, with r²SCAN's static permittivity and its slope in the strain. Their dipoles take the band edge's own slope, in place of the program's estimated offset.", "known_error": "Against measurements, and as a share of their mean size, HSE06 missed the volumes of 12 dopants in Si, Ge, GaAs and diamond by 20% on average, the pressure shifts of 16 levels in Si, Ge, GaAs and InP by 19%, and the traceless dipoles of 6 defects in Si and diamond by 26%, with every clear sign right. Most of those levels' shifts are largely the band's own. No other host was checked, and so no oxide or nitride.", "definitions": "Strain and stress are positive in tension. The conventional cell's a lies along x and its b in the plane of x and y, and tensors are listed as xx, yy, zz, yz, xz and xy. The elastic dipole is minus the formation energy's slope in the strain, with the atoms' chemical potentials fixed. The relaxation volume is that energy's slope in the pressure, where 1 Å³ is 6.24 meV/GPa. It's the crystal's change of volume at a fixed number of sites. An atom's listed neighbours are only its nearest, and may leave out bonds that are over about a tenth longer. A charged defect's values depend on where its electrons go, and have the Fermi level tied to the valence band's top unless they name the conduction band. Where a strain splits either edge, dipoles and slopes take its mean, while the series takes the highest valence state and the lowest conduction one. Under biaxial strain the crystal is a film on the named plane with a free face, and under uniaxial stress a bar along the named direction with free sides, both by linear elasticity. Slopes are for the printed orientation under each equivalent plane or direction. The series takes at each sign the one that lowers the energy most, as if the defect could turn. Each charge is oriented and turned by itself, so the difference of two charges' printed slopes needn't be a level's. The values hold only for the printed form and its copies under the host's symmetry. Any form on an unlike site or along an unlike bond wasn't strained, though it can lie close in energy and have slopes of the other sign.", "notes": ["All the methods share a supercell and k-point that needn't have the host's symmetry. Where an unpaired electron has nearly equal orbitals to choose from, that can pick one or turn the dipole."], "host_crystal": {"space_group": "P6_3/m", "a_b_c_Å": {"HSE06": [7.598, 7.598, 2.903], "DD-r²SCAN": [7.566, 7.566, 2.892], "r²SCAN": [7.605, 7.605, 2.906]}, "volume_per_atom_Å3": {"HSE06": 10.36, "DD-r²SCAN": 10.24, "r²SCAN": 10.4}, "bulk_modulus_GPa": {"HSE06": 257, "DD-r²SCAN": 269, "r²SCAN": 254}, "elastic_constants_in_HSE06_GPa": {"C11": 439, "C12": 199, "C13": 116, "C33": 571, "C44": 109, "C66": 120}, "band_gap_eV": {"HSE06": 5.78, "DD-r²SCAN": 7.01, "r²SCAN": 4.99}, "gap_under_pressure_meV_per_GPa": {"HSE06": 13.8, "DD-r²SCAN": 14.1, "r²SCAN": 14.4}, "dipole_to_add_per_unit_charge_for_the_conduction_band_in_HSE06_eV": [-4.3, -4.3, 21.1, 0.0, 0.0, 0.0]}, "states": [{"charge": 1, "net_spin_μB": 0, "structure_in_HSE06": {"point_group_within_0.1_Å": "3", "in_words": "One C has 1 N at 1.67 Å and 3 Si at 1.90 Å, and lies 0.63 Å from a site of N, which in the perfect crystal has 3 neighbours at a mean 1.73 Å. The host's other largest moves are N by 0.60 Å.", "nearest_atoms_Å": ["C 0.00 0.00 0.00", "N 0.00 0.00 1.67", "Si -0.20 -1.80 -0.57", "Si -1.46 1.08 -0.57", "Si 1.66 0.73 -0.57"]}, "Bader_charges_and_volumes_in_HSE06": "C -1.84 e and 13.7 Å³; the perfect host's N -2.39 e and 15.7 Å³; the perfect host's Si +3.19 e and 3.2 Å³", "elastic_dipole_eV": {"HSE06": [9.1, 9.1, -13.2, 0.0, 0.0, 0.0], "DD-r²SCAN": [9.6, 9.6, -13.5, 0.0, 0.0, 0.0], "r²SCAN": [9.5, 9.5, -12.7, 0.0, 0.0, 0.0]}, "relaxation_volume_Å3": {"HSE06": 1.4, "DD-r²SCAN": 1.4, "r²SCAN": 1.7}, "relaxation_volume_with_the_Fermi_level_at_the_conduction_band_Å3": {"HSE06": 3.6, "DD-r²SCAN": 3.7, "r²SCAN": 4.0}, "slopes_of_the_formation_energy": {"meV_per_%_of_biaxial_strain": {"(0 0 1)": {"HSE06": -235, "DD-r²SCAN": -246, "r²SCAN": -241}}, "meV_per_%_of_strain_under_uniaxial_stress": {"[1 0 0], [1 1 0], [0 1 0]": {"HSE06": -68, "DD-r²SCAN": -71, "r²SCAN": -70}}}}, {"charge": 0, "net_spin_μB": 1, "structure_in_HSE06": {"point_group_within_0.04_Å": "-6", "in_words": "One C has 3 Si at 1.81 Å, and lies on a site of N, which in the perfect crystal has 3 neighbours at a mean 1.73 Å. The largest moments, in μB, are 0.57 on C.", "nearest_atoms_Å": ["C 0.00 0.00 0.00", "Si -0.20 -1.80 0.00", "Si -1.45 1.08 0.00", "Si 1.66 0.72 0.00"]}, "Bader_charges_and_volumes_in_HSE06": "C -2.29 e and 15.8 Å³", "elastic_dipole_eV": {"HSE06": [9.2, 9.2, 0.9, 0.0, 0.0, 0.0], "DD-r²SCAN": [9.5, 9.5, 1.2, 0.0, 0.0, 0.0], "r²SCAN": [9.1, 9.1, 0.8, 0.0, 0.0, 0.0]}, "relaxation_volume_Å3": {"HSE06": 4.1, "DD-r²SCAN": 4.1, "r²SCAN": 4.1}, "slopes_of_the_formation_energy": {"meV_per_%_of_biaxial_strain": {"(0 0 1)": {"HSE06": -180, "DD-r²SCAN": -185, "r²SCAN": -179}}, "meV_per_%_of_strain_under_uniaxial_stress": {"[1 0 0], [1 1 0], [0 1 0]": {"HSE06": -52, "DD-r²SCAN": -53, "r²SCAN": -52}}}}, {"charge": -1, "net_spin_μB": 0, "structure_in_HSE06": {"point_group_within_0.1_Å": "m", "in_words": "One C has 3 Si at 1.73 to 1.74 Å, and lies on a site of N, which in the perfect crystal has 3 neighbours at a mean 1.73 Å.", "nearest_atoms_Å": ["C 0.00 0.00 0.00", "Si -1.59 0.68 0.00", "Si 0.83 -0.48 -1.45", "Si 0.83 -0.48 1.45"]}, "Bader_charges_and_volumes_in_HSE06": "C -2.90 e and 19.2 Å³", "elastic_dipole_eV": {"HSE06": [6.9, 2.5, 8.5, 0.0, 0.0, -3.4], "DD-r²SCAN": [7.2, 2.8, 8.9, 0.0, 0.0, -3.7], "r²SCAN": [6.9, 2.7, 8.4, 0.0, 0.0, -3.5]}, "relaxation_volume_Å3": {"HSE06": 3.7, "DD-r²SCAN": 3.7, "r²SCAN": 3.7}, "relaxation_volume_with_the_Fermi_level_at_the_conduction_band_Å3": {"HSE06": 1.5, "DD-r²SCAN": 1.4, "r²SCAN": 1.4}, "slopes_of_the_formation_energy": {"meV_per_%_of_biaxial_strain": {"(0 0 1)": {"HSE06": -60, "DD-r²SCAN": -64, "r²SCAN": -63}}, "meV_per_%_of_strain_under_uniaxial_stress": {"[1 0 0]": {"HSE06": -48, "DD-r²SCAN": -50, "r²SCAN": -48}, "[1 1 0]": {"HSE06": 40, "DD-r²SCAN": 43, "r²SCAN": 40}, "[0 1 0]": {"HSE06": -44, "DD-r²SCAN": -48, "r²SCAN": -47}}}}], "levels": [{"transition": "(+1/0)", "above_the_valence_band_eV": {"HSE06": 1.14, "DD-r²SCAN": 1.43, "r²SCAN": 0.3}, "growth_of_its_distance_from_the_valence_band_meV_per_GPa": {"HSE06": 17, "DD-r²SCAN": 17, "r²SCAN": 15}, "growth_of_its_distance_from_the_conduction_band_meV_per_GPa": {"HSE06": -3, "DD-r²SCAN": -3, "r²SCAN": -1}}, {"transition": "(0/-1)", "notes": ["These charges' lowest forms are different centres, on unlike sites. So this level and its shifts hold only if the defect can move from one to the other."], "above_the_valence_band_eV": {"HSE06": 2.05, "DD-r²SCAN": 2.69, "r²SCAN": 1.5}, "growth_of_its_distance_from_the_valence_band_meV_per_GPa": {"HSE06": -3, "DD-r²SCAN": -3, "r²SCAN": -2}, "growth_of_its_distance_from_the_conduction_band_meV_per_GPa": {"HSE06": 17, "DD-r²SCAN": 17, "r²SCAN": 17}}], "agreement_of_the_methods": "Each of the defect's volumes and slopes has 3 methods. Of the 15 that aren't close to zero, they agree on every sign, and their range is a median 4% of the largest size. They agree on the order of the charges' volumes. With r²SCAN in a supercell of 336 sites with its own shape and k-point, the relaxation volume of the charge +1 is 1.7 Å³ against 1.7, which differs by 0% of the host's volume per atom. Its dipole's components change by up to 0.1 eV and its principal values by 0.1, of at most 12.7. With r²SCAN in a supercell of 336 sites with its own shape and k-point, the relaxation volume of the charge 0 is 4.1 Å³ against 4.1, which differs by 0% of the host's volume per atom. Its dipole's components change by up to 0.0 eV and its principal values by 0.0, of at most 9.1. With r²SCAN in a supercell of 336 sites with its own shape and k-point, the relaxation volume of the charge -1 is 3.8 Å³ against 3.7, which differs by 0% of the host's volume per atom. Its dipole's components change by up to 0.0 eV and its principal values by 0.0, of at most 9.0.", "series_in_HSE06": {"hydrostatic_pressure": {"volume_change_%": [-1.5, 0.0, 1.5], "pressure_GPa": [3.96, 0.0, -3.74], "band_gap_eV": [5.837, 5.784, 5.731], "charge_+1": {"change_in_formation_energy_meV": [31, 0, -36], "the_same_at_the_conduction_band_meV": [84, 0, -88], "mean_distance_from_C_to_its_1_nearest_N_Å": [1.659, 1.671, 1.683]}, "charge_0": {"change_in_formation_energy_meV": [100, 0, -99], "mean_distance_from_C_to_its_3_nearest_Si_Å": [1.8, 1.809, 1.819]}, "charge_-1": {"change_in_formation_energy_meV": [88, 0, -88], "mean_distance_from_C_to_its_3_nearest_Si_Å": [1.731, 1.738, 1.745]}, "(+1/0)_above_the_valence_band_eV": [1.207, 1.137, 1.074], "(0/-1)_between_different_centres_above_the_valence_band_eV": [2.036, 2.048, 2.059]}, "biaxial_strain_on_(0 0 1)": {"strain_%": [-2.0, -1.0, 0.0, 1.0, 2.0], "stress_GPa": [-12.24, -6.02, 0.0, 5.8, 11.34], "volume_change_per_unit_strain": 1.59, "band_gap_eV": [5.433, 5.61, 5.784, 5.918, 5.763], "rise_of_the_valence_top_beyond_its_mean_slope_meV": [2, 1, 0, 1, 4], "charge_+1": {"change_in_formation_energy_meV": [431, 226, 0, -245, -506], "the_same_at_the_conduction_band_meV": [80, 52, 0, -111, -527], "mean_distance_from_C_to_its_1_nearest_N_Å": [1.651, 1.661, 1.671, 1.678, 1.683]}, "charge_0": {"change_in_formation_energy_meV": [354, 179, 0, -181, -365], "mean_distance_from_C_to_its_3_nearest_Si_Å": [1.782, 1.795, 1.809, 1.824, 1.838]}, "charge_-1": {"change_in_formation_energy_meV": [112, 58, 0, -61, -126], "mean_distance_from_C_to_its_3_nearest_Si_Å": [1.726, 1.732, 1.738, 1.744, 1.75]}, "(+1/0)_above_the_valence_band_eV": [1.06, 1.09, 1.137, 1.201, 1.278], "(0/-1)_between_different_centres_above_the_valence_band_eV": [1.807, 1.927, 2.048, 2.169, 2.287]}, "uniaxial_stress_along_[1 0 0]_unless_another_is_named": {"strain_%": [-1.0, 0.0, 1.0], "stress_GPa": [-3.38, 0.0, 3.43], "volume_change_per_unit_strain": 0.46, "band_gap_eV": [5.732, 5.784, 5.831], "charge_+1": {"change_in_formation_energy_meV": [67, 0, -69], "the_same_at_the_conduction_band_meV": [15, 0, -22], "mean_distance_from_C_to_its_1_nearest_N_Å": [1.668, 1.671, 1.673]}, "charge_0": {"change_in_formation_energy_meV": [51, 0, -53], "mean_distance_from_C_to_its_3_nearest_Si_Å": [1.805, 1.809, 1.813]}, "charge_-1": {"direction": ["[1 1 0]", null, "[1 0 0]"], "change_in_formation_energy_meV": [-43, 0, -50], "mean_distance_from_C_to_its_3_nearest_Si_Å": [1.739, 1.738, 1.742]}, "(+1/0)_above_the_valence_band_eV": [1.121, 1.137, 1.154], "(0/-1)_between_different_centres_above_the_valence_band_eV": [1.954, 2.048, 2.051]}}, "run_times": ["HSE06 relaxation and search for lower states of the perfect supercell, in the DFT code (168 atoms): 25 s on one H200.", "HSE06 relaxation and search for lower states, in the DFT code, 3 runs (168 atoms): 22 to 34 s each on one H200.", "HSE06 relaxations and searches for lower states under strain of the perfect supercell, in the DFT code, 3 runs (168 atoms): 36 to 72 s each on one H200.", "HSE06 relaxations and searches for lower states under strain, in the DFT code, 3 runs (168 atoms): 122 to 139 s each on one H200.", "HSE06 relaxations and searches for lower states under strain of the perfect supercell, in the DFT code (168 atoms): 38 s on one H100.", "DD-r²SCAN relaxation and search for lower states of the perfect supercell, in the DFT code (168 atoms): 33 s on one H100.", "DD-r²SCAN relaxation and search for lower states, in the DFT code, 3 runs (168 atoms): 26 to 33 s each on one H200.", "r²SCAN relaxation and search for lower states of the perfect supercell, in the DFT code (168 atoms): 95 s on 8 vCPUs (AMD EPYC).", "r²SCAN relaxation and search for lower states, in the DFT code, 3 runs (168 atoms): 82 to 116 s each on 8 vCPUs (AMD EPYC).", "r²SCAN relaxation and search for lower states of the perfect supercell, in the DFT code (336 atoms): 179 s on 16 vCPUs (AMD EPYC).", "r²SCAN relaxation and search for lower states, in the DFT code, 3 runs (336 atoms): 183 to 263 s each on 16 vCPUs (AMD EPYC)."]}